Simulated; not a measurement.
{"series": "Adsorption of the methylaluminium chlorides on a free monolayer of WS₂", "what_changes": "the number of Cl", "about": "These values are gathered from the members' own records, and the series may have further members that aren't given here. A pair of members is compared in the methods that have both. The methods disagree on it if two put it in opposite orders, each by more than any stated margin, and it's otherwise too close to tell if one is within that margin. Signs are counted likewise. A percentage is null where the mean size is within the margin. Agreement between methods doesn't show that they're right.", "quantities": [{"quantity": "adsorption energy, in eV", "methods_and_checks": ["Plane-wave PAW DFT, with one adsorbate in a periodic slab's cell. A learned potential proposed the poses, r²SCAN+rVV10 relaxed the best, and the other functionals took its lowest structure, which they relaxed again on metals and left as it was elsewhere, so another form may be lower in them. Each value is for the lowest structure found in which the adsorbate stays whole, counted from the clean slab and the free adsorbate, and is negative for binding. A member that reacted in every start, or in effect in its lowest structure, is missing. Reactions weren't searched for and no barrier was calculated, so a member with no remark on a lower product may be only metastable too. Members can also differ in their cell, as each one's coverage shows, and unlike surfaces in their slab's thickness and in how fully they're ended."], "members": [{"member": "AlMe3", "note": "0.7 per nm²; Al partly bonded to the surface's S at 2.86 Å; counted from the monomer, though its vapour can be largely dimers; its class is unchecked against measurements", "r²SCAN+rVV10": -0.53, "rev-vdW-DF2": -0.5, "RPBE-D3": -0.6, "HSE06-D3": -0.8, "ωB97M-V": -0.61}, {"member": "AlMe2Cl", "note": "0.7 per nm²; Al partly bonded to the surface's S at 2.80 Å; counted from the monomer, though its vapour can be largely dimers; its class is unchecked against measurements", "r²SCAN+rVV10": -0.55, "rev-vdW-DF2": -0.53, "RPBE-D3": -0.63, "HSE06-D3": -0.86, "ωB97M-V": -0.63}, {"member": "AlCl3", "note": "0.7 per nm²; Al bonded to the surface's S at 2.58 Å; counted from the monomer, though its vapour can be largely dimers; its class is unchecked against measurements", "r²SCAN+rVV10": -0.72, "rev-vdW-DF2": -0.68, "RPBE-D3": -0.8, "HSE06-D3": -1.09, "ωB97M-V": -0.78}], "agreement": {"margin": 0.05, "all methods": {"on_each_member's_sign": {"agree": 3, "disagree": 0}, "on_each_pair's_order": {"agree": 2, "disagree": 0, "too_close_to_tell": 1}}, "rev-vdW-DF2 against r²SCAN+rVV10": {"on_each_member's_sign": {"agree": 3, "disagree": 0}, "on_each_pair's_order": {"agree": 2, "disagree": 0, "too_close_to_tell": 1}, "mean_difference": 0.03, "mean_absolute_difference_as_percent_of_the_mean_size": 5.0, "mean_absolute_difference_in_changes_between_members_as_percent_of_their_mean_size": 10.5}, "RPBE-D3 against r²SCAN+rVV10": {"on_each_member's_sign": {"agree": 3, "disagree": 0}, "on_each_pair's_order": {"agree": 2, "disagree": 0, "too_close_to_tell": 1}, "mean_difference": -0.0767, "mean_absolute_difference_as_percent_of_the_mean_size": 12.8, "mean_absolute_difference_in_changes_between_members_as_percent_of_their_mean_size": 5.3}, "HSE06-D3 against r²SCAN+rVV10": {"on_each_member's_sign": {"agree": 3, "disagree": 0}, "on_each_pair's_order": {"agree": 2, "disagree": 0, "too_close_to_tell": 1}, "mean_difference": -0.317, "mean_absolute_difference_as_percent_of_the_mean_size": 52.8, "mean_absolute_difference_in_changes_between_members_as_percent_of_their_mean_size": 52.6}, "ωB97M-V against r²SCAN+rVV10": {"on_each_member's_sign": {"agree": 3, "disagree": 0}, "on_each_pair's_order": {"agree": 2, "disagree": 0, "too_close_to_tell": 1}, "mean_difference": -0.0733, "mean_absolute_difference_as_percent_of_the_mean_size": 12.2, "mean_absolute_difference_in_changes_between_members_as_percent_of_their_mean_size": 10.5}}}]}